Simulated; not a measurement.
{"series": "Guests in TiB₂, on the B site", "what_changes": "the guest", "about": "These values are gathered from the members' own records, and the series may have further members that aren't given here. A pair of members is compared in the methods that have both. The methods disagree on it if two put it in opposite orders, each by more than any stated margin, and it's otherwise too close to tell if one is within that margin. Signs are counted likewise. A percentage is null where the mean size is within the margin. Agreement between methods doesn't show that they're right.", "quantities": [{"quantity": "the solution energy from the guest's element, with the replaced atom going to its own pure element, in eV", "methods_and_checks": ["Calculated in the DFT code at 0 K, at r²SCAN's structures, which began from a learned potential's search. The other methods are single points. These solution energies haven't been checked against measurements."], "members": [{"member": "Be", "note": "Its own record lists a doubt.", "r²SCAN": 1.31, "PBEsol": 1.4, "RPBE": 1.25, "optB86b-vdW": 1.32}, {"member": "Al", "note": "Its own record lists a doubt.", "r²SCAN": 4.69, "PBEsol": 4.74, "RPBE": 4.52, "optB86b-vdW": 4.57}, {"member": "Si", "note": "Its own record lists a doubt.", "r²SCAN": 3.18, "PBEsol": 3.01, "RPBE": 3.02, "optB86b-vdW": 3.07}, {"member": "Mn", "note": "Its own record lists a doubt.", "r²SCAN": 6.12, "PBEsol": 6.05, "RPBE": 5.77, "optB86b-vdW": 5.87}, {"member": "Fe", "note": "Its own record lists a doubt.", "r²SCAN": 5.29, "PBEsol": 4.87, "RPBE": 4.78, "optB86b-vdW": 4.77}, {"member": "Co", "note": "Its own record lists a doubt.", "r²SCAN": 3.89, "PBEsol": 3.79, "RPBE": 3.68, "optB86b-vdW": 3.71}, {"member": "Ni", "note": "Its own record lists a doubt.", "r²SCAN": 2.95, "PBEsol": 3.06, "RPBE": 2.96, "optB86b-vdW": 3.01}, {"member": "Cu", "note": "Its own record lists a doubt.", "r²SCAN": 3.53, "PBEsol": 3.63, "RPBE": 3.59, "optB86b-vdW": 3.61}, {"member": "Zn", "note": "Its own record lists a doubt.", "r²SCAN": 4.06, "PBEsol": 4.11, "RPBE": 4.16, "optB86b-vdW": 4.11}, {"member": "Ga", "note": "Its own record lists a doubt.", "r²SCAN": 4.14, "PBEsol": 4.11, "RPBE": 4.2, "optB86b-vdW": 4.14}, {"member": "Ge", "note": "Its own record lists a doubt.", "r²SCAN": 4.5, "PBEsol": 4.3, "RPBE": 4.43, "optB86b-vdW": 4.37}, {"member": "Ru", "note": "Its own record lists a doubt.", "r²SCAN": 7.36, "PBEsol": 7.57, "RPBE": 7.07, "optB86b-vdW": 7.34}, {"member": "Rh", "note": "Its own record lists a doubt.", "r²SCAN": 5.79, "PBEsol": 6.0, "RPBE": 5.61, "optB86b-vdW": 5.84}, {"member": "Ag", "note": "Its own record lists a doubt.", "r²SCAN": 7.47, "PBEsol": 7.29, "RPBE": 7.26, "optB86b-vdW": 7.27}, {"member": "Cd", "note": "Its own record lists a doubt.", "r²SCAN": 8.38, "PBEsol": 8.18, "RPBE": 8.24, "optB86b-vdW": 8.15}, {"member": "In", "note": "Its own record lists a doubt.", "r²SCAN": 8.73, "PBEsol": 8.58, "RPBE": 8.65, "optB86b-vdW": 8.57}, {"member": "Sn", "note": "Its own record lists a doubt.", "r²SCAN": 8.98, "PBEsol": 8.76, "RPBE": 8.73, "optB86b-vdW": 8.74}, {"member": "Sb", "note": "Its own record lists a doubt.", "r²SCAN": 9.6, "PBEsol": 9.23, "RPBE": 9.23, "optB86b-vdW": 9.26}, {"member": "Os", "note": "Its own record lists a doubt.", "r²SCAN": 8.2, "PBEsol": 8.46, "RPBE": 7.88, "optB86b-vdW": 8.17}, {"member": "Ir", "note": "Its own record lists a doubt.", "r²SCAN": 6.27, "PBEsol": 6.59, "RPBE": 6.07, "optB86b-vdW": 6.36}, {"member": "Pt", "note": "Its own record lists a doubt.", "r²SCAN": 5.49, "PBEsol": 5.71, "RPBE": 5.33, "optB86b-vdW": 5.58}, {"member": "Au", "note": "Its own record lists a doubt.", "r²SCAN": 6.88, "PBEsol": 6.84, "RPBE": 6.67, "optB86b-vdW": 6.81}, {"member": "Bi", "note": "Its own record lists a doubt.", "r²SCAN": 12.4, "PBEsol": 11.97, "RPBE": 11.98, "optB86b-vdW": 11.96}], "agreement": {"margin": 0.05, "PBEsol against r²SCAN": {"on_each_member's_sign": {"agree": 23, "disagree": 0}, "on_each_pair's_order": {"agree": 248, "disagree": 2, "too_close_to_tell": 3}, "mean_difference": -0.0417, "mean_absolute_difference_as_percent_of_the_mean_size": 3.0, "mean_absolute_difference_in_changes_between_members_as_percent_of_their_mean_size": 8.5}, "RPBE against r²SCAN": {"on_each_member's_sign": {"agree": 23, "disagree": 0}, "on_each_pair's_order": {"agree": 252, "disagree": 0, "too_close_to_tell": 1}, "mean_difference": -0.18, "mean_absolute_difference_as_percent_of_the_mean_size": 3.3, "mean_absolute_difference_in_changes_between_members_as_percent_of_their_mean_size": 6.1}, "optB86b-vdW against r²SCAN": {"on_each_member's_sign": {"agree": 23, "disagree": 0}, "on_each_pair's_order": {"agree": 249, "disagree": 1, "too_close_to_tell": 3}, "mean_difference": -0.113, "mean_absolute_difference_as_percent_of_the_mean_size": 2.5, "mean_absolute_difference_in_changes_between_members_as_percent_of_their_mean_size": 6.5}}}]}